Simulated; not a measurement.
{"material": "F-43m ZnTe(110) on Fm-3m RaF₂(110)", "family": "junctions of semiconductors and insulators", "design": {"substrate": "RaF2", "film": "ZnTe", "fit": 1}, "method": "One abrupt interface between two stoichiometric slabs in vacuum, at 0 K, with the film strained to the substrate. Indices are on the axes of each space group's standard setting. Each crystal was relaxed beforehand in r²SCAN+rVV10 in VASP. The learned potential PET-MAD ranked its faces and endings, and with D3 chose the arrangement, and but for magnetic metals and some other magnets set the film's thinning and inner displacements and each slab's far face, which DFT holds as they are. r²SCAN+rVV10 in our DFT code (PAW, 480 eV, dipole correction) relaxed up to 6 Å on each side of the interface, and the same atoms of each slab alone, for up to three pairs of endings. The values are those of the pair with the highest work of separation less the cost of its two cuts, which is the potential's less what the bare slabs gain in DFT. Band edges are those of the unstrained bulk crystals in HSE06, plus any spin–orbit shift from r²SCAN in VASP, lined up by the atoms' potentials in each slab's middle, and followed to the interface along any field there.", "check_against_measurements": {"summary": "The valence offsets were compared with published measurements on 103 pairs, whatever face was measured, and the conduction offsets on 40, many of them derived from measured gaps. They were 0.91 and 0.93 eV off (root mean square). Half of the valence offsets were within 0.38 eV, but 19 missed by over 1 eV, and the worst by 3.9 eV. Sorted afterwards, those with a face that is said to be made neutral by a partly filled plane, or with a warning of a field, did no better than predicting no change, and those with a gap of over 6 eV were about 1.2 eV off. The work and the dipole are unchecked. About a fifth of the library was added after this comparison: most of its magnets, ordered alloys and semimetals, every crystal of over 24 atoms, and those with Pr, Nd or a noble gas.", "properties": {"valence offset": {"bar": "missed, with a mean error in a change of 0.92 eV, against a bar of 0.35 and 1.76 for predicting no change", "least_change_taken_as_resolved": "0.95 eV"}, "conduction offset": {"bar": "missed, with a mean error in a change of 0.70 eV, against a bar of 0.35 and 1.42 for predicting no change", "least_change_taken_as_resolved": "0.95 eV"}}}, "known_limit": "Our DFT code often warns that a k-mesh, which is shifted off Γ, lacks the crystal's symmetry. For 107 bulk crystals with that warning, the HSE06 gaps were within 0.1 eV of VASP's. Its effect on the slabs is untested.", "warnings": ["Nothing tests how far the two crystals would react in time, or whether this interface could be grown. Other faces, endings or oxygen contents can give very different values."], "substrate": {"formula": "RaF2", "space_group": "Fm-3m", "lattice_lengths_A": [6.355, 6.355, 6.355], "face": "(110)", "cells_in_the_ending": 1, "outer_planes_before_relaxing": "RaF₂, RaF₂ at 2.2 Å", "on_the_relaxed_bare_face": "each element's outermost atom lies at a depth of 0.0 Å for F and 0.0 Å for Ra", "hse06_gap_eV": 7.8, "r2scan_rvv10_gap_without_spin_orbit_coupling_eV": 6.5, "spin_orbit_coupling_included": true, "bare_ionisation_energy_eV": 7.79, "bare_electron_affinity_eV": -0.01}, "film": {"formula": "ZnTe", "space_group": "F-43m", "lattice_lengths_A": [6.085, 6.085, 6.085], "face": "(110)", "cells_in_the_ending": 1, "outer_planes_before_relaxing": "ZnTe, ZnTe at 2.2 Å", "on_the_relaxed_bare_face": "each element's outermost atom lies at a depth of 0.0 Å for Te and 0.7 Å for Zn", "note": "The lattice lengths are the unstrained crystal's, and the bare levels the strained film's.", "hse06_gap_eV": 2.03, "r2scan_rvv10_gap_without_spin_orbit_coupling_eV": 1.83, "spin_orbit_coupling_included": true, "bare_ionisation_energy_eV": 5.39, "bare_electron_affinity_eV": 3.36}, "fit": "1 cell of ZnTe(110) on 1 of RaF₂(110), with [1-10] along [1-10], in 28.6 Å² and 45 atoms; the film is strained by +4.4% and +4.4% in the plane and −2.5% along its normal", "values": {"valence_offset_eV": 4.28, "conduction_offset_eV": -1.49, "work_of_separation_J_per_m2": 0.64, "shortest_distance_across_A": 2.02, "interface_dipole_eV": 1.88, "alignment": "straddling (type I), with the lower conduction edge in ZnTe and the higher valence edge in ZnTe"}, "standard_errors": {}, "definitions": {"valence_offset_eV": "The film's valence edge less the substrate's.", "conduction_offset_eV": "The film's conduction edge less the substrate's.", "work_of_separation_J_per_m2": "The energy to part the interface into two relaxed slabs, with the film still strained.", "shortest_distance_across_A": "The shortest distance between an atom of the substrate and one of the film.", "interface_dipole_eV": "How far joining raises the film's levels against the substrate's, from where a common vacuum level puts them."}, "search": ["the learned potential PET-MAD, with D3's dispersion, relaxed 32 placings, and has a work of separation of 0.93 J/m² for this one", "RaF₂ ends, before relaxing and in one cell of its face, in RaF₂, RaF₂ at 2.2 Å", "ZnTe ends, before relaxing and in one cell of its face, in ZnTe, ZnTe at 2.2 Å"], "other_endings": [], "bonding": "shortest distance across 2.02 Å (Zn–F, the film's atom first); contacts within 1.17 times their covalent radii and 0.7 Å of both atoms' shortest: Zn–F 3.5 per nm² at 2.02 Å, Te–Ra 7.0 per nm² at 3.55–4.09 Å", "structure": {"cell_A": [[4.494, 0.0, 0.0], [0.0, 6.355, 0.0], [0.0, 0.0, 50.4]], "symbols": "Ra F F Ra F F Ra F F Ra F F Ra F F Ra F F Ra F F Ra F F Ra F F Zn Te Zn Te Zn Te Zn Te Zn Te Zn Te Zn Te Zn Te Zn Te", "substrate_atoms": 27, "positions_from_the_learned_potential_A": [[4.47, 0.01, 6.83], [2.22, 1.49, 6.93], [2.22, 4.89, 6.96], [2.24, 3.18, 9.01], [4.49, 4.8, 9.08], [4.49, 1.55, 9.08], [0.0, 0.0, 11.39], [2.25, 1.59, 11.39], [2.25, 4.77, 11.39], [2.25, 3.18, 13.64], [0.0, 4.77, 13.64], [0.0, 1.59, 13.64], [0.0, 0.0, 15.89], [2.25, 1.59, 15.89], [2.25, 4.77, 15.89], [2.25, 3.18, 18.14], [0.0, 4.77, 18.14], [0.0, 1.59, 18.14], [0.0, 0.01, 20.49], [2.25, 1.66, 20.42], [2.25, 4.74, 20.35], [2.26, 3.24, 22.76], [0.01, 4.63, 22.62], [0.01, 1.7, 22.59], [0.01, 0.09, 24.82], [2.25, 1.64, 25.12], [2.26, 6.01, 23.23], [2.23, 2.4, 42.89], [4.48, 3.58, 43.57], [4.48, 5.11, 41.42], [2.23, 0.27, 41.37], [2.24, 1.93, 39.25], [4.48, 3.47, 39.28], [4.49, 5.1, 37.18], [2.24, 0.28, 37.18], [2.24, 1.92, 35.08], [4.49, 3.45, 35.08], [4.49, 5.1, 32.98], [2.24, 0.28, 32.98], [2.24, 1.91, 30.93], [4.49, 3.43, 30.87], [0.0, 5.11, 28.88], [2.25, 0.25, 28.74], [2.25, 2.24, 27.08], [0.0, 3.54, 26.73]], "relaxed_positions_A": [[4.47, 0.01, 6.83], [2.22, 1.49, 6.93], [2.22, 4.89, 6.96], [2.24, 3.18, 9.01], [4.49, 4.8, 9.08], [4.49, 1.55, 9.08], [0.0, 0.0, 11.39], [2.25, 1.59, 11.39], [2.25, 4.77, 11.39], [2.25, 3.18, 13.64], [0.0, 4.77, 13.64], [0.0, 1.59, 13.64], [0.0, 0.0, 15.89], [2.25, 1.59, 15.89], [2.25, 4.77, 15.89], [2.25, 3.18, 18.14], [0.0, 4.77, 18.14], [0.0, 1.59, 18.14], [-0.0, 0.01, 20.37], [2.25, 1.6, 20.4], [2.25, 4.76, 20.39], [2.25, 3.22, 22.66], [-0.0, 4.78, 22.58], [-0.0, 1.61, 22.64], [-0.0, 0.04, 24.78], [2.25, 1.62, 25.15], [2.25, 5.15, 24.45], [2.24, 2.46, 43.03], [4.49, 3.64, 43.71], [4.49, 5.17, 41.56], [2.24, 0.33, 41.51], [2.25, 1.99, 39.4], [4.49, 3.53, 39.42], [4.49, 5.16, 37.32], [2.25, 0.34, 37.32], [2.25, 1.98, 35.22], [4.49, 3.51, 35.22], [4.49, 5.16, 33.12], [2.25, 0.34, 33.12], [2.25, 1.96, 31.0], [4.49, 3.49, 31.06], [-0.0, 5.13, 28.98], [2.25, 0.31, 28.89], [2.25, 2.25, 27.07], [-0.0, 3.54, 26.9]], "largest_force_eV_per_A": 0.048}, "run_times": ["structure search with the learned potential PET-MAD and D3 (45 atoms): 73 s on 16 vCPUs (AMD EPYC).", "r²SCAN+rVV10 potentials and edges of a bulk crystal in our DFT code (3 atoms): 5 s on 16 vCPUs (AMD EPYC).", "HSE06 band edges of a bulk crystal in our DFT code (3 atoms): 33 s on 16 vCPUs (AMD EPYC).", "r²SCAN+rVV10 potentials and edges of a bulk crystal in our DFT code (2 atoms): 4 s on 16 vCPUs (AMD EPYC).", "HSE06 band edges of a bulk crystal in our DFT code (2 atoms): 26 s on 16 vCPUs (Intel Xeon).", "r²SCAN+rVV10 relaxation of a slab in our DFT code, 2 runs (27 to 45 atoms): 97 to 1,001 s each on 16 vCPUs (AMD EPYC, Intel Xeon).", "r²SCAN+rVV10 single point of a slab in our DFT code, 2 runs (27 to 45 atoms): 34 to 165 s each on 16 vCPUs (AMD EPYC, Intel Xeon).", "r²SCAN+rVV10 relaxation of a slab in our DFT code (18 atoms): 20 s on 16 vCPUs (Intel Xeon).", "r²SCAN+rVV10 single point of a slab in our DFT code (18 atoms): 18 s on 16 vCPUs (Intel Xeon)."]}